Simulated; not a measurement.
{"series": "Defects on a site of O in θ-Al2O3, at the charge 0", "what_changes": "the guest", "about": "These values are gathered from the members' own records, and the series may have further members that aren't given here. A pair of members is compared in the methods that have both. The methods disagree on it if two put it in opposite orders, each by more than any stated margin, and it's otherwise too close to tell if one is within that margin. Signs are counted likewise. A percentage is null where the mean size is within the margin. Agreement between methods doesn't show that they're right.", "quantities": [{"quantity": "the relaxation volume, in Å³", "methods_and_checks": ["Plane-wave PAW DFT, from supercells' stresses, with each method on its own lattice. Against measurements, and as a share of their mean size, HSE06 missed the volumes of 12 dopants in Si, Ge, GaAs and diamond by 20% on average, the pressure shifts of 16 levels in Si, Ge, GaAs and InP by 19%, and the traceless dipoles of 6 defects in Si and diamond by 26%, with every clear sign right. Most of those levels' shifts are largely the band's own. No other host was checked, and so no oxide or nitride."], "members": [{"member": "N on a site of O", "HSE06": 2.6, "DD-r²SCAN": 2.6, "r²SCAN": 2.6}, {"member": "a vacancy of O", "HSE06": -1.8, "DD-r²SCAN": -1.8, "r²SCAN": -1.8}], "agreement": {"margin": 0.7, "all methods": {"on_each_member's_sign": {"agree": 2, "disagree": 0}, "on_each_pair's_order": {"agree": 1, "disagree": 0}}, "DD-r²SCAN against HSE06": {"on_each_member's_sign": {"agree": 2, "disagree": 0}, "on_each_pair's_order": {"agree": 1, "disagree": 0}, "mean_difference": 0.0, "mean_absolute_difference_as_percent_of_the_mean_size": 0.0, "mean_absolute_difference_in_changes_between_members_as_percent_of_their_mean_size": 0.0}, "r²SCAN against HSE06": {"on_each_member's_sign": {"agree": 2, "disagree": 0}, "on_each_pair's_order": {"agree": 1, "disagree": 0}, "mean_difference": 0.0, "mean_absolute_difference_as_percent_of_the_mean_size": 0.0, "mean_absolute_difference_in_changes_between_members_as_percent_of_their_mean_size": 0.0}}}]}